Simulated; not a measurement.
{"series": "Adsorption of compounds of Mo on bare anatase TiO₂(101), beyond DFT", "what_changes": "the ligands", "about": "These values are gathered from the members' own records, and the series may have further members that aren't given here. A pair of members is compared in the methods that have both. The methods disagree on it if two put it in opposite orders, each by more than any stated margin, and it's otherwise too close to tell if one is within that margin. Signs are counted likewise. A percentage is null where the mean size is within the margin. Agreement between methods doesn't show that they're right.", "quantities": [{"quantity": "adsorption energy, in eV", "methods_and_checks": ["Plane-wave PAW DFT, with one adsorbate in a periodic slab's cell. A learned potential proposed the poses, r²SCAN+rVV10 relaxed the best, and the other functionals took its lowest structure, which they relaxed again on metals and left as it was elsewhere, so another form may be lower in them. Each value is for the lowest structure found in which the adsorbate stays whole, counted from the clean slab and the free adsorbate, and is negative for binding. A member that reacted in every start, or in effect in its lowest structure, is missing. Reactions weren't searched for and no barrier was calculated, so a member with no remark on a lower product may be only metastable too. Members can also differ in their cell, as each one's coverage shows, and unlike surfaces in their slab's thickness and in how fully they're ended. The methods beyond DFT are single points on r²SCAN+rVV10's structures. The RPA takes the whole slab and PBEsol's orbitals, and rSE adds renormalised single excitations. A CCSD(T)-corrected value is RPA+rSE's on the slab, or failing that r²SCAN+rVV10's, plus CCSD(T)'s difference from it on a capped cluster."], "members": [{"member": "MoO2Cl2", "note": "0.9 per nm²; Mo bonded to the surface's O at 1.91 Å, with 1 Mo–Cl bond much stretched; in r²SCAN+rVV10 its class is unchecked against measurements; its own record has a doubt; in RPA+rSE its class is unchecked against measurements", "RPA+rSE": -2.16, "RPA": -1.33, "r²SCAN+rVV10": -1.69, "rev-vdW-DF2": -1.33, "RPBE-D3": -1.43, "HSE06-D3": -1.86, "ωB97M-V": -1.61}, {"member": "MoOCl4", "note": "0.9 per nm²; Mo bonded to the surface's O at 1.90 Å, with 1 Mo–Cl bond much stretched; the search also met a lower product of a reaction, at -1.72 eV in r²SCAN+rVV10; in r²SCAN+rVV10 its class is unchecked against measurements; its own record has a doubt; in RPA+rSE its class is unchecked against measurements", "RPA+rSE": -2.12, "RPA": -1.41, "r²SCAN+rVV10": -1.63, "rev-vdW-DF2": -1.28, "RPBE-D3": -1.45, "HSE06-D3": -1.86, "ωB97M-V": -1.68}, {"member": "MoF6", "note": "0.9 per nm²; Mo bonded to the surface's O at 2.07 Å; the search also met a lower product of a reaction, at -2.15 eV in r²SCAN+rVV10; in r²SCAN+rVV10 its class is unchecked against measurements; in RPA+rSE its class is unchecked against measurements; a value beyond DFT has a doubt", "RPA+rSE": -0.77, "RPA": -0.39, "r²SCAN+rVV10": -0.65, "rev-vdW-DF2": -0.25, "RPBE-D3": -0.05, "HSE06-D3": -0.46, "ωB97M-V": -0.53}, {"member": "Mo(CO)6", "note": "0.9 per nm²; O bonded to the surface's Ti at 2.58 Å; in r²SCAN+rVV10 its class is unchecked against measurements; in RPA+rSE its class is unchecked against measurements", "RPA+rSE": -0.94, "RPA": -0.69, "r²SCAN+rVV10": -0.88, "rev-vdW-DF2": -0.6, "RPBE-D3": -0.55, "HSE06-D3": -0.96, "ωB97M-V": -0.91}], "agreement": {"margin": 0.05, "all methods": {"on_each_member's_sign": {"agree": 3, "disagree": 0, "too_close_to_tell": 1}, "on_each_pair's_order": {"agree": 5, "disagree": 1}}, "RPA against RPA+rSE": {"on_each_member's_sign": {"agree": 4, "disagree": 0}, "on_each_pair's_order": {"agree": 5, "disagree": 0, "too_close_to_tell": 1}, "mean_difference": 0.543, "mean_absolute_difference_as_percent_of_the_mean_size": 36.2, "mean_absolute_difference_in_changes_between_members_as_percent_of_their_mean_size": 38.7}, "r²SCAN+rVV10 against RPA+rSE": {"on_each_member's_sign": {"agree": 4, "disagree": 0}, "on_each_pair's_order": {"agree": 5, "disagree": 0, "too_close_to_tell": 1}, "mean_difference": 0.285, "mean_absolute_difference_as_percent_of_the_mean_size": 19.0, "mean_absolute_difference_in_changes_between_members_as_percent_of_their_mean_size": 30.7}, "rev-vdW-DF2 against RPA+rSE": {"on_each_member's_sign": {"agree": 4, "disagree": 0}, "on_each_pair's_order": {"agree": 5, "disagree": 0, "too_close_to_tell": 1}, "mean_difference": 0.633, "mean_absolute_difference_as_percent_of_the_mean_size": 42.2, "mean_absolute_difference_in_changes_between_members_as_percent_of_their_mean_size": 33.8}, "RPBE-D3 against RPA+rSE": {"on_each_member's_sign": {"agree": 3, "disagree": 0, "too_close_to_tell": 1}, "on_each_pair's_order": {"agree": 5, "disagree": 0, "too_close_to_tell": 1}, "mean_difference": 0.628, "mean_absolute_difference_as_percent_of_the_mean_size": 41.9, "mean_absolute_difference_in_changes_between_members_as_percent_of_their_mean_size": 20.0}, "HSE06-D3 against RPA+rSE": {"on_each_member's_sign": {"agree": 4, "disagree": 0}, "on_each_pair's_order": {"agree": 5, "disagree": 0, "too_close_to_tell": 1}, "mean_difference": 0.213, "mean_absolute_difference_as_percent_of_the_mean_size": 14.9, "mean_absolute_difference_in_changes_between_members_as_percent_of_their_mean_size": 19.3}, "ωB97M-V against RPA+rSE": {"on_each_member's_sign": {"agree": 4, "disagree": 0}, "on_each_pair's_order": {"agree": 5, "disagree": 0, "too_close_to_tell": 1}, "mean_difference": 0.315, "mean_absolute_difference_as_percent_of_the_mean_size": 21.0, "mean_absolute_difference_in_changes_between_members_as_percent_of_their_mean_size": 32.9}}}]}